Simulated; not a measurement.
{"formula": "HgCrPoO6", "space_group": "C2/c", "property": "Bader charges", "method": {"name": "r²SCAN, with Bader's analysis of the density", "program": "our DFT code", "known_error": "In our tests on over 100 crystals, our DFT code's and VASP's mean charges of an element differed by 0.01 e in the median, and by about 0.3 e at most, in perchlorates, where our DFT code's match a calculation with all the electrons."}, "notes": ["Sites are numbered by element in the order of the structure's list, and are given only where an element's atoms differ by 0.05 e or more.", "A Bader charge is not an oxidation state: in a salt it's usually smaller, and in an alloy it also counts how the atoms share the space.", "Our own script averages the atoms' charges, and gives any maximum of the density on a bond between two like atoms of a non-metal or metalloid to those atoms.", "The values leave out spin–orbit coupling.", "The remaining notes are on the crystal's structure and ground state.", "Nearly all the compounds of Po from which the hull is built are copies of like elements' compounds, so a missing competing phase is likelier than usual."], "caution": "The crystal's structure or ground state is in some doubt; see the notes after the results.", "values": {"mean_charges_e": {"Hg": 1.07, "Cr": 2.21, "Po": 2.51, "O": -0.97}, "charges_of_unlike_sites_e": {"O1": -0.83, "O2": -1.08, "O3": -0.99}, "mean_basin_volumes_Å3": {"Hg": 22.9, "Cr": 6.3, "Po": 16.2, "O": 14.6}}, "structure": {"cell": {"a": 5.309, "b": 10.044, "c": 10.058, "beta": 97.17}, "sites": [["Hg", "4a", 0, 0, 0], ["Cr", "4e", 0, 0.2998, 0.25], ["Po", "4e", 0, 0.6144, 0.25], ["O", "8f", 0.0836, 0.4079, 0.1403], ["O", "8f", 0.1402, 0.1397, 0.1293], ["O", "8f", 0.1983, 0.2415, 0.6575]], "relaxed_in": "r²SCAN", "starting_structure": "a guess, made by putting other elements into another crystal's structure, with its cell estimated from like compounds, by learned potentials and a fit to DFT's volumes"}, "ground_state": {"method": "r²SCAN", "program": "our DFT code", "energy_above_hull_meV_per_atom": 153, "magnetic_order": "none"}, "notes_on_the_results": {"notes": ["The remaining notes are on the crystal's structure and ground state.", "The crystal's relaxation moved far from the starting structure.", "One compound that might be among its lowest competing phases, Hg₃CrPo₂O₈ (structure by analogy, space group P2_1/c, with 56 atoms in its primitive cell), went uncalculated, so the energy above the hull may be too low.", "Spin–orbit coupling narrows the gap in r²SCAN little, if at all. In our tests on such compounds of Pb, Bi or Po, that gap was typically 20 to 30% narrower than HSE06's, which may itself be too wide."]}, "run_times": {"this_property": ["Our DFT code, r²SCAN single point with Bader charges (18 atoms, 144 k-points): 21 s on 16 vCPUs (Intel Xeon)."]}}